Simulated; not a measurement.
{"material": "amorphous Al₅₉Y₃₅Si₆ oxide", "family": "silicate, aluminate and oxynitride glasses", "design": {"Al": 59, "Mg": 0, "Sr": 0, "La": 0, "Y": 35, "Sc": 0, "Ta": 0, "Ti": 0, "nitrogen": 0}, "nominal_atomic_percent": {"Al": 23.32, "Y": 13.83, "Si": 2.37, "O": 60.47}, "method": "One small cell of this glass, which a learned potential quenched from the melt. r²SCAN in the DFT code relaxed the atoms without spin, in a cell whose volume the potential had set, and HSE06 was run on the result. A gap lies between a cell's highest filled and lowest empty levels at Γ, so tail and defect states count. The formation energy is from the elements' crystals and O₂ and N₂ molecules, with no correction. The quench is many orders of magnitude faster than any real melt's, and the glass has no hydrogen or pores, so a deposited film may be denser or lighter. This composition may crystallise or unmix when it is really melted.", "check_against_measurements": "None of these values has been checked against measurements.", "atoms_in_the_cell": {"Al": 19, "O": 49, "Si": 2, "Y": 11}, "shows_crystalline_order": false, "formation_energy_ev_per_atom": -3.352, "r2scan_gap_ev": 4.115, "hse06_gap_ev": 5.158, "relaxation": {"converged": true, "steps": 7, "energy_change_ev": -0.065, "largest_force_left_ev_per_angstrom": 0.036}, "structure_from_the_learned_potential": {"cubic_cell_side_angstrom": 10.09, "positions_angstrom": {"Al": [[6.462, 2.328, 3.463], [2.95, 9.556, 6.445], [7.986, 2.748, 5.756], [1.603, 9.245, 1.63], [0.815, 6.574, 1.966], [1.432, 3.77, 1.385], [9.498, 5.382, 7.105], [3.472, 8.456, 3.598], [2.873, 1.538, 9.975], [2.948, 6.638, 0.214], [1.773, 4.251, 8.553], [6.406, 5.301, 6.379], [5.951, 9.967, 5.486], [8.912, 3.922, 9.811], [5.656, 5.07, 9.292], [8.204, 0.897, 8.503], [3.461, 1.647, 2.751], [5.335, 7.391, 1.215], [6.227, 7.368, 3.944]], "O": [[1.7, 7.868, 2.897], [9.683, 9.84, 4.735], [6.399, 8.236, 0.032], [0.149, 5.755, 3.533], [3.889, 8.179, 0.432], [7.875, 6.258, 6.978], [9.956, 9.643, 1.992], [5.911, 5.817, 4.768], [6.856, 7.086, 2.314], [2.13, 5.42, 1.455], [0.859, 6.064, 6.342], [8.459, 2.288, 9.517], [5.321, 8.869, 4.268], [4.418, 7.111, 2.853], [9.286, 6.578, 1.258], [9.012, 9.593, 9.2], [9.74, 3.774, 1.34], [6.539, 3.554, 6.46], [2.527, 5.813, 8.804], [8.092, 3.138, 3.954], [2.151, 2.919, 2.737], [2.523, 3.713, 7.062], [10.062, 4.657, 8.649], [6.701, 8.85, 6.755], [7.323, 4.707, 9.934], [9.465, 8.227, 6.884], [3.086, 8.395, 7.757], [0.524, 2.012, 4.884], [1.348, 0.22, 6.758], [6.439, 0.886, 8.657], [4.126, 1.732, 1.113], [3.085, 5.17, 4.768], [4.722, 5.819, 0.521], [4.43, 0.383, 6.223], [1.739, 0.259, 0.229], [5.022, 3.46, 9.078], [1.948, 3.096, 9.903], [8.914, 1.342, 6.834], [6.899, 1.283, 5.025], [6.223, 3.809, 2.306], [4.665, 2.37, 3.814], [5.285, 5.798, 7.656], [7.204, 1.228, 2.202], [7.899, 7.664, 4.781], [2.899, 10.033, 2.855], [9.226, 4.007, 6.111], [2.703, 8.295, 5.216], [3.64, 1.01, 8.538], [1.385, 7.717, 0.44]], "Si": [[7.967, 7.868, 6.416], [0.093, 0.795, 5.866]], "Y": [[0.931, 8.945, 8.694], [0.38, 7.708, 4.775], [4.527, 2.515, 7.204], [4.329, 4.818, 3.086], [3.162, 6.268, 6.694], [9.276, 1.29, 3.047], [5.001, 9.265, 8.764], [1.17, 4.138, 4.941], [8.338, 8.476, 0.95], [8.152, 5.1, 2.495], [6.262, 2.321, 0.397]]}}, "structure_relaxed_by_dft": {"cubic_cell_side_angstrom": 10.09, "positions_angstrom": {"Al": [[6.478, 2.319, 3.466], [2.943, 9.553, 6.459], [7.984, 2.75, 5.758], [1.605, 9.242, 1.638], [0.807, 6.577, 1.952], [1.423, 3.774, 1.374], [9.501, 5.389, 7.102], [3.464, 8.447, 3.598], [2.883, 1.548, 9.973], [2.94, 6.651, 0.204], [1.776, 4.254, 8.55], [6.414, 5.295, 6.38], [5.949, 9.963, 5.504], [8.911, 3.931, 9.797], [5.632, 5.055, 9.282], [8.198, 0.899, 8.497], [3.476, 1.64, 2.74], [5.33, 7.393, 1.209], [6.228, 7.373, 3.935]], "O": [[1.722, 7.852, 2.888], [9.695, 9.848, 4.731], [6.379, 8.275, 0.048], [0.157, 5.75, 3.53], [3.872, 8.183, 0.447], [7.876, 6.256, 6.967], [9.952, 9.604, 2.006], [5.946, 5.809, 4.759], [6.853, 7.072, 2.306], [2.115, 5.425, 1.442], [0.855, 6.06, 6.313], [8.452, 2.3, 9.501], [5.332, 8.877, 4.268], [4.431, 7.117, 2.858], [9.269, 6.568, 1.268], [9.005, 9.607, 9.219], [9.728, 3.769, 1.336], [6.546, 3.559, 6.483], [2.541, 5.81, 8.796], [8.099, 3.122, 3.968], [2.142, 2.9, 2.708], [2.512, 3.73, 7.051], [10.068, 4.686, 8.654], [6.699, 8.825, 6.763], [7.307, 4.694, 9.912], [9.472, 8.218, 6.883], [3.067, 8.393, 7.772], [0.529, 2.023, 4.894], [1.342, 0.221, 6.761], [6.429, 0.894, 8.646], [4.143, 1.703, 1.106], [3.096, 5.163, 4.763], [4.722, 5.822, 0.517], [4.429, 0.361, 6.242], [1.736, 0.283, 0.255], [4.99, 3.45, 9.089], [1.951, 3.106, 9.899], [8.921, 1.335, 6.831], [6.871, 1.294, 5.055], [6.243, 3.802, 2.311], [4.67, 2.378, 3.79], [5.271, 5.785, 7.642], [7.233, 1.218, 2.213], [7.91, 7.664, 4.775], [2.905, 10.031, 2.856], [9.232, 4.003, 6.134], [2.702, 8.293, 5.221], [3.608, 1.007, 8.522], [1.359, 7.722, 0.434]], "Si": [[7.977, 7.867, 6.408], [0.096, 0.803, 5.862]], "Y": [[0.938, 8.992, 8.726], [0.386, 7.714, 4.757], [4.531, 2.501, 7.218], [4.347, 4.822, 3.082], [3.158, 6.274, 6.691], [9.303, 1.286, 3.016], [5.0, 9.264, 8.764], [1.169, 4.144, 4.949], [8.322, 8.473, 0.959], [8.146, 5.103, 2.535], [6.289, 2.339, 0.401]]}}, "run_times": ["a learned potential's quench at 7 K/ps in LAMMPS, 4 melts to a run, 4 runs (400 to 402 atoms): 2,467 to 4,592 s each on 4 vCPUs (AMD EPYC, Intel Xeon).", "a learned potential's quench of 6 small cells in LAMMPS (81 atoms): 138 s on 4 vCPUs (AMD EPYC).", "r²SCAN relaxation, 6 runs (81 atoms): 33 to 120 s each on 16 vCPUs (AMD EPYC, Intel Xeon).", "r²SCAN single point, 6 runs (81 atoms): 5 to 11 s each on 16 vCPUs (AMD EPYC).", "HSE06 single point, 6 runs (81 atoms): 11 to 36 s each on 16 vCPUs (AMD EPYC, Intel Xeon)."]}